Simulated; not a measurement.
{"formula": "Y3As2", "space_group": "Pnma", "property": "plasma frequency and Fermi velocity", "method": {"name": "r²SCAN+rVV10", "program": "The DFT code and BoltzTraP2 26.3.1", "known_error": "In our tests on 28 metals, its plasma frequencies missed the measured ones by 13% in the median and were mostly too high, most of all in the magnets Fe and FeSn, at 1.7 and 2.6 times the measured."}, "notes": ["BoltzTraP2 interpolated the bands from 117 irreducible k-points. The sums over the Fermi surface are at 300 K, without spin–orbit coupling. The plasma frequency is Drude's, unscreened. All electrons are taken to have one mean free path λ, which isn't calculated. Correlations that make electrons heavier are left out.", "These are the figures of the magnetic order that is given, and can change much with that order.", "The remaining notes are on the crystal's structure and ground state.", "r²SCAN+rVV10 can give a metal moments that are too large, or that the real one lacks, and can choose the wrong order."], "structure": {"cell": {"a": 11.136, "b": 4.047, "c": 11.05}, "sites": [["Y", "4c", 0.0456, 0.25, 0.1326], ["Y", "4c", 0.2212, 0.25, 0.8025], ["Y", "4c", 0.3751, 0.25, 0.0634], ["As", "4c", 0.3119, 0.25, 0.4998], ["As", "4c", 0.4856, 0.25, 0.8214]], "relaxed_in": "r²SCAN+rVV10", "starting_structure": "a guess, made by putting other elements into another crystal's structure, and relaxing or resizing it with learned potentials"}, "values": {"plasma_frequency_eV": 1.36, "rms_fermi_velocity_1e5_m_per_s": 2.08, "resistivity_times_mean_free_path_1e-16_ohm_m2": 58.6, "lowest_plasma_frequency_eV": 1.04, "highest_plasma_frequency_eV": 1.83, "resistivity_times_mean_free_path_along_best_axis_1e-16_ohm_m2": 34.7, "resistivity_times_mean_free_path_along_worst_axis_1e-16_ohm_m2": 92.6}, "ground_state": {"method": "r²SCAN+rVV10", "program": "dft", "energy_above_hull_meV_per_atom": 52, "magnetic_order": "antiferromagnetic"}, "notes_on_the_results": {"notes": ["The plasma frequency is 1.83 eV along b, 1.06 along a and 1.04 along c, with a root mean square of 1.36. On their own k-mesh, these sums have 0.41 states per eV and atom at the Fermi level.", "The resistivity times λ is 34.7 × 10⁻¹⁶ Ω m² along b, 86.0 along a and 92.6 along c, with a harmonic mean of 58.6."]}, "run_times": {"this_property": ["r²SCAN+rVV10 single point with band energies, 3 runs (20 atoms, 192 k-points, spin-polarised): from 94 s (bands at 117 k-points) to 4.7 min (bands at 320 k-points) on 16 vCPUs, summing to 10 min.", "BoltzTraP2, band interpolation and Boltzmann transport, 2 runs (20 atoms, 20 bands): 3 s (45 irreducible k-points) and 3 s (117 irreducible k-points) on 4 vCPUs (Intel Xeon).", "Together these used 2.7 vCPU-hours."]}}